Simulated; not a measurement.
{"subject": "Diffusion of P in place of Si, with one Si vacancy, along the (113) twin boundary of TiSi2 (C54)", "series": ["Vacancies, alone or with a guest, diffusing along the (113) twin boundary of TiSi2 (C54), in which the moving element changes", "Diffusion of P in place of Si, with one Si vacancy, along grain boundaries of TiSi2 (C54), in which the boundary changes"], "method": "Plane-wave PAW r²SCAN, at a cutoff of 360 eV, with no spin–orbit coupling, zero-point energy, tunnelling or entropy. The periodic cell has 144 sites and one defect, 8.3 Å from its images. Its size is fixed, as are the atoms at its second boundary, 14.3 Å away. The perfect crystal's cell has 96 sites, and meshes that are about as dense. A learned potential proposed the defect's forms and the hops between them, some of several atoms at once, within about 4.5 Å of the boundary. An optimiser of ours then relaxed on r²SCAN's forces the forms that might be lowest, and the forms and saddles of the lowest routes, aiming at 0.03 eV/Å, on 5 k-points and with a Gaussian smearing of 0.25 eV. Those runs had no spin. It passed by those of the host's hops that the potential, corrected by the case's DFT results, put about 0.3 eV or more under their route's top. For some lesser hop it found only a path that stays under the route's top, and no saddle. Hops in which atoms pass from site to site in a ring round the cell, or that take an antisite about half its width from the rest of the defect, were left out. Each relaxed hop was traced from end to end, in steps that move no atom by more than about 1 Å, so a short one may have no points but its ends and its top. No frequencies were calculated. Each energy is a single point on 28 k-points, with a search for lower electronic states, extrapolated from a smearing of 0.15 eV. There the program solves a few k-points and interpolates to the rest, and the search's trials take a coarser mesh. The other methods are such single points on r²SCAN's deciding structures, on 28 k-points, scaled to their own volume of TiSi2: PBEsol (330 eV, lengths × 0.996) and RPBE (330 eV, lengths × 1.0114). Lengths, charges and moments are r²SCAN's. A route is a chain of hops that carries P on without end, at least partly along the named direction, and its migration barrier is its highest point over that defect's lowest form. A guest and its vacancy or extra atom travel together, within about half the cell's width, so routes on which they part are left out. Of the host's atoms only Si was sent from site to site, so forms and routes with antisites weren't sought, though any that turned up count. They could raise or lower the barrier. Each migration barrier counts from the lowest state in its own cell, so where the boundary binds the mover it can have a higher one than the crystal and still carry more.", "known_errors": "In random cases without a gap, a second search, twice as hard and on another potential, changed the easiest direction's value by 0.03 eV on average (2% of the mean value), and by over 0.1 eV in 4 of 32, and the other direction's by 0.02 eV on average (1% of the mean value), and by over 0.1 eV in 3 of 32. In tests, mostly of metals' grain boundaries, a new search in a cell of about twice the area changed the easiest direction's value by 0.15 eV on average (8% of the mean value), and by over 0.1 eV in 7 of 12, and the other direction's by 0.13 eV on average (6% of the mean value), and by over 0.1 eV in 3 of 11. One ordered boundary or interface at 0 K isn't a real one, which is more disordered and has many routes. ", "lab_check": "Too few measurements could be compared to pass or fail our migration barriers in conducting compounds. The mean error of r²SCAN was 1.56 eV for 3 loosely measured activation energies of guests in films of TiN (205% of their size, with all of ours too high). Such measurements disagree widely, and a film may have open gaps between its grains.", "clean_boundary": {"method": "r²SCAN", "crystal": "C54", "disorientation_deg": 68.98, "energy_J_m2": 1.369, "excess_volume_A": 0.21, "roomiest_hole_radius_A": 2.13, "roomiest_hole_radius_in_the_bulk_A": 1.74, "repeat_in_coincidence_cells": 1, "found_by": "A search of 7,218 trials on interatomic potentials, ranked by the learned PET-MAD, varied the grains' slide, the boundary's number of atoms and its repeat, at the crystal's composition. r²SCAN relaxed the lowest candidates, and this is the lowest of those that ended soundly, or the simplest that ties with it. Another form lies within 3% of its energy."}, "doubts": ["Some of these results are doubtful; see the notes after them."], "in_the_perfect_crystal": [{"defect": "P in place of Si, with one Si vacancy", "searched": {"PET-MAD": {"starts": 48, "forms": 21, "paths": 62}, "r²SCAN": {"forms": 9, "paths": 7}}, "forms": [{"form": "A", "P": {"neighbours_A": {"Si": [2.48, 2.64, 2.84, 2.87], "Ti": [2.49, 2.51, 2.61, 2.71, 2.77]}, "next_atom_beyond_those_A": 3.18, "Voronoi_volume_A3": 15.2, "from_the_nearest_Si_site_A": 0.06, "Bader_charge_e": -1.21}, "emptiest_Si_site_before_it_was_emptied": {"neighbours_A": {"Si": [2.52, 2.52, 2.67, 2.79, 2.79, 3.19, 3.19, 3.19, 3.19], "Ti": [2.55, 2.55, 2.74, 2.74, 2.78]}, "next_atom_beyond_those_A": 4.18, "Voronoi_volume_A3": 13.9}, "nearest_atom_to_that_site_now_A": 2.48, "P_to_that_A": 2.54, "over_the_lowest_form_eV": {"r²SCAN": 0.0}}, {"form": "B", "P": {"neighbours_A": {"Si": [2.47, 2.6, 2.73, 2.92], "Ti": [2.48, 2.51, 2.65, 2.7, 2.79]}, "next_atom_beyond_those_A": 3.16, "Voronoi_volume_A3": 14.8, "from_the_nearest_Si_site_A": 0.11, "Bader_charge_e": -1.23}, "emptiest_Si_site_before_it_was_emptied": {"neighbours_A": {"Si": [2.52, 2.52, 2.67, 2.79, 2.79, 3.19, 3.19, 3.19, 3.19], "Ti": [2.55, 2.55, 2.74, 2.74, 2.78]}, "next_atom_beyond_those_A": 4.18, "Voronoi_volume_A3": 13.9}, "nearest_atom_to_that_site_now_A": 2.52, "P_to_that_A": 2.69, "over_the_lowest_form_eV": {"r²SCAN": 0.01}}, {"form": "C", "P": {"neighbours_A": {"Si": [2.29, 2.29], "Ti": [2.48, 2.48, 2.54, 2.82, 2.84]}, "next_atom_beyond_those_A": 3.6, "Voronoi_volume_A3": 16.4, "from_the_nearest_Si_site_A": 1.47, "Bader_charge_e": -1.69}, "emptiest_Si_site_before_it_was_emptied": {"neighbours_A": {"Si": [2.52, 2.52, 2.67, 2.79, 2.79, 3.19, 3.19, 3.19, 3.19], "Ti": [2.55, 2.55, 2.74, 2.74, 2.78]}, "next_atom_beyond_those_A": 4.18, "Voronoi_volume_A3": 13.9}, "nearest_atom_to_that_site_now_A": 1.5, "P_to_that_A": 1.5, "over_the_lowest_form_eV": {"r²SCAN": 0.2}}, {"form": "D", "P": {"neighbours_A": {"Ti": [2.5, 2.5, 2.67, 2.67, 2.74], "Si": [2.53, 2.54, 2.64, 2.89, 2.89, 3.19, 3.2, 3.25, 3.25]}, "next_atom_beyond_those_A": 4.13, "Voronoi_volume_A3": 13.8, "from_the_nearest_Si_site_A": 0.06, "Bader_charge_e": -1.18}, "emptiest_Si_site_before_it_was_emptied": {"neighbours_A": {"Si": [2.52, 2.52, 2.67, 2.79, 2.79, 3.19, 3.19, 3.19, 3.19], "Ti": [2.55, 2.55, 2.74, 2.74, 2.78]}, "next_atom_beyond_those_A": 4.18, "Voronoi_volume_A3": 13.9}, "nearest_atom_to_that_site_now_A": 2.52, "P_to_that_A": 5.61, "over_the_lowest_form_eV": {"r²SCAN": 0.26}}, {"form": "E", "P": {"neighbours_A": {"Ti": [2.49, 2.5, 2.67, 2.7, 2.75], "Si": [2.53, 2.55, 2.66, 2.88, 2.93]}, "next_atom_beyond_those_A": 3.21, "Voronoi_volume_A3": 13.9, "from_the_nearest_Si_site_A": 0.03, "Bader_charge_e": -1.17}, "emptiest_Si_site_before_it_was_emptied": {"neighbours_A": {"Si": [2.52, 2.52, 2.67, 2.79, 2.79, 3.19, 3.19, 3.19, 3.19], "Ti": [2.55, 2.55, 2.74, 2.74, 2.78]}, "next_atom_beyond_those_A": 4.18, "Voronoi_volume_A3": 13.9}, "nearest_atom_to_that_site_now_A": 2.5, "P_to_that_A": 4.78, "over_the_lowest_form_eV": {"r²SCAN": 0.26}}], "main_hops": [{"hop": 1, "between_forms": ["B", "C"], "atoms_that_move_A": [["P", 1.37]], "P_at_the_top": {"neighbours_A": {"Si": [2.31, 2.56], "Ti": [2.47, 2.49, 2.54, 2.55]}, "next_atom_beyond_those_A": 3.2, "Voronoi_volume_A3": 16.1, "Bader_charge_e": -1.35}, "top_over_its_two_ends_eV": {"r²SCAN": [0.32, 0.13]}, "top_over_the_lowest_form_eV": {"r²SCAN": 0.33}}, {"hop": 2, "between_forms": ["E", "D"], "atoms_that_move_A": [["Si", 2.61]], "Si_at_the_top": {"neighbours_A": {"Si": [2.3, 2.42], "Ti": [2.51, 2.52, 2.57, 2.71]}, "next_atom_beyond_those_A": 3.19, "Voronoi_volume_A3": 16.7, "Bader_charge_e": -0.74}, "top_over_its_two_ends_eV": {"r²SCAN": [0.35, 0.36]}, "top_over_the_lowest_form_eV": {"r²SCAN": 0.61}}], "lowest_route_in_any_direction": {"hops_in_a_repeat": 12, "repeat_A": 4.78, "highest_hop": 2, "migration_barrier_eV": {"r²SCAN": 0.61, "PBEsol": 0.67, "RPBE": 0.6}}}], "at_the_boundary": [{"defect": "P in place of Si, with one Si vacancy", "searched": {"PET-MAD": {"starts": 292, "forms": 344, "paths": 717}, "r²SCAN": {"forms": 74, "paths": 30, "further_tops_looked_at": 33}}, "forms": [{"form": "A", "P": {"height_A": 2.68, "neighbours_A": {"Si": [2.4, 2.59, 2.79, 2.94], "Ti": [2.46, 2.46, 2.62, 2.75, 2.78]}, "next_atom_beyond_those_A": 3.18, "Voronoi_volume_A3": 14.8, "from_the_nearest_Si_site_A": 0.16, "Bader_charge_e": -1.33}, "emptiest_Si_site_before_it_was_emptied": {"height_A": 0.62, "neighbours_A": {"Si": [2.27, 2.4, 2.59, 2.65, 2.69], "Ti": [2.52, 2.62, 2.8, 2.91]}, "next_atom_beyond_those_A": 2.96, "Voronoi_volume_A3": 13.6}, "nearest_atom_to_that_site_now_A": 1.66, "P_to_that_A": 4.73, "host_atoms_well_off_their_sites": 1, "over_the_lowest_form_eV": {"r²SCAN": 0.0}}, {"form": "B", "P": {"height_A": 2.87, "neighbours_A": {"Si": [2.5, 2.61, 2.86, 2.91, 3.1], "Ti": [2.51, 2.52, 2.6, 2.69, 2.75]}, "next_atom_beyond_those_A": 3.2, "Voronoi_volume_A3": 15.0, "from_the_nearest_Si_site_A": 0.15, "Bader_charge_e": -1.21}, "emptiest_Si_site_before_it_was_emptied": {"height_A": 0.62, "neighbours_A": {"Si": [2.27, 2.4, 2.59, 2.65, 2.69], "Ti": [2.52, 2.62, 2.8, 2.91]}, "next_atom_beyond_those_A": 2.96, "Voronoi_volume_A3": 13.6}, "nearest_atom_to_that_site_now_A": 1.74, "P_to_that_A": 2.25, "over_the_lowest_form_eV": {"r²SCAN": 0.04}}, {"form": "C", "P": {"height_A": 2.18, "neighbours_A": {"Ti": [2.45, 2.46, 2.65, 2.69, 2.69], "Si": [2.46, 2.82, 2.88, 3.0]}, "next_atom_beyond_those_A": 3.18, "Voronoi_volume_A3": 14.8, "from_the_nearest_Si_site_A": 0.2, "Bader_charge_e": -1.2}, "emptiest_Si_site_before_it_was_emptied": {"height_A": 0.62, "neighbours_A": {"Si": [2.27, 2.4, 2.59, 2.65, 2.69], "Ti": [2.52, 2.62, 2.8, 2.91]}, "next_atom_beyond_those_A": 2.96, "Voronoi_volume_A3": 13.6}, "nearest_atom_to_that_site_now_A": 1.43, "P_to_that_A": 3.74, "host_atoms_well_off_their_sites": 2, "over_the_lowest_form_eV": {"r²SCAN": 0.05}}, {"form": "D", "P": {"height_A": 0.72, "neighbours_A": {"Si": [2.39, 2.52, 2.7, 2.94, 3.09], "Ti": [2.42, 2.46, 2.51, 2.58, 2.72]}, "next_atom_beyond_those_A": 3.68, "Voronoi_volume_A3": 13.7, "from_the_nearest_Si_site_A": 0.13, "Bader_charge_e": -1.51}, "emptiest_Si_site_before_it_was_emptied": {"height_A": 0.62, "neighbours_A": {"Si": [2.27, 2.4, 2.59, 2.65, 2.69], "Ti": [2.52, 2.62, 2.8, 2.91]}, "next_atom_beyond_those_A": 2.96, "Voronoi_volume_A3": 13.6}, "nearest_atom_to_that_site_now_A": 1.32, "P_to_that_A": 4.23, "host_atoms_well_off_their_sites": 1, "over_the_lowest_form_eV": {"r²SCAN": 0.1}}, {"form": "E", "P": {"height_A": 1.04, "neighbours_A": {"Si": [2.43, 2.46, 2.91, 2.94], "Ti": [2.56, 2.58, 2.66, 2.82]}, "next_atom_beyond_those_A": 3.07, "Voronoi_volume_A3": 15.8, "from_the_nearest_Si_site_A": 0.78, "Bader_charge_e": -1.19}, "emptiest_Si_site_before_it_was_emptied": {"height_A": 0.62, "neighbours_A": {"Si": [2.27, 2.4, 2.59, 2.65, 2.69], "Ti": [2.52, 2.62, 2.8, 2.91]}, "next_atom_beyond_those_A": 2.96, "Voronoi_volume_A3": 13.6}, "nearest_atom_to_that_site_now_A": 1.74, "P_to_that_A": 1.74, "over_the_lowest_form_eV": {"r²SCAN": 0.15}}, {"form": "F", "P": {"height_A": 1.14, "neighbours_A": {"Si": [2.43, 2.65, 2.81, 2.93], "Ti": [2.52, 2.63, 2.64, 2.81]}, "next_atom_beyond_those_A": 3.13, "Voronoi_volume_A3": 15.9, "from_the_nearest_Si_site_A": 0.18, "Bader_charge_e": -1.13}, "emptiest_Si_site_before_it_was_emptied": {"height_A": 2.15, "neighbours_A": {"Ti": [2.51, 2.56, 2.7, 2.74, 2.78], "Si": [2.54, 2.54, 2.77, 2.78, 3.14, 3.17, 3.19, 3.21, 3.28]}, "next_atom_beyond_those_A": 3.75, "Voronoi_volume_A3": 14.6}, "nearest_atom_to_that_site_now_A": 1.55, "P_to_that_A": 3.29, "host_atoms_well_off_their_sites": 1, "over_the_lowest_form_eV": {"r²SCAN": 0.74}}, {"form": "G", "P": {"height_A": 1.04, "neighbours_A": {"Si": [2.26, 2.49, 2.56], "Ti": [2.49, 2.5, 2.53]}, "next_atom_beyond_those_A": 2.87, "Voronoi_volume_A3": 15.5, "from_the_nearest_Si_site_A": 1.27, "Bader_charge_e": -1.39}, "emptiest_Si_site_before_it_was_emptied": {"height_A": 0.5, "neighbours_A": {"Ti": [2.44, 2.47, 2.63, 2.68], "Si": [2.5, 2.55, 2.65, 2.7]}, "next_atom_beyond_those_A": 3.1, "Voronoi_volume_A3": 14.4}, "nearest_atom_to_that_site_now_A": 1.5, "P_to_that_A": 2.67, "host_atoms_well_off_their_sites": 5, "over_the_lowest_form_eV": {"r²SCAN": 1.03}}, {"form": "H", "P": {"height_A": 0.36, "neighbours_A": {"Si": [2.41, 2.52, 2.57, 2.93, 2.98], "Ti": [2.45, 2.56, 2.8, 2.88]}, "next_atom_beyond_those_A": 3.11, "Voronoi_volume_A3": 15.3, "from_the_nearest_Si_site_A": 0.35, "Bader_charge_e": -1.17}, "emptiest_Si_site_before_it_was_emptied": {"height_A": 1.64, "neighbours_A": {"Si": [2.27, 2.42, 2.54, 2.7, 2.78, 2.91], "Ti": [2.45, 2.59, 2.73]}, "next_atom_beyond_those_A": 2.96, "Voronoi_volume_A3": 13.6}, "nearest_atom_to_that_site_now_A": 1.71, "P_to_that_A": 2.0, "host_atoms_well_off_their_sites": 2, "over_the_lowest_form_eV": {"r²SCAN": 1.03}}, {"form": "I", "P": {"height_A": 1.24, "neighbours_A": {"Si": [2.41, 2.76, 2.83, 2.86, 3.01], "Ti": [2.46, 2.6, 2.73, 2.74]}, "next_atom_beyond_those_A": 3.12, "Voronoi_volume_A3": 15.4, "from_the_nearest_Si_site_A": 0.27, "Bader_charge_e": -1.1}, "emptiest_Si_site_before_it_was_emptied": {"height_A": 1.64, "neighbours_A": {"Si": [2.27, 2.42, 2.54, 2.7, 2.78, 2.91], "Ti": [2.45, 2.59, 2.73]}, "next_atom_beyond_those_A": 2.96, "Voronoi_volume_A3": 13.6}, "nearest_atom_to_that_site_now_A": 1.64, "P_to_that_A": 3.97, "host_atoms_well_off_their_sites": 2, "over_the_lowest_form_eV": {"r²SCAN": 1.14}}], "main_hops": [{"hop": 1, "between_forms": ["H", "E"], "atoms_that_move_A": [["P", 1.46], ["Si", 1.44], ["Si", 1.02], ["Si", 1.02]], "P_at_the_top": {"height_A": 0.34, "neighbours_A": {"Ti": [2.47, 2.61, 2.79, 2.83], "Si": [2.51, 2.64, 2.65, 2.84, 2.85]}, "next_atom_beyond_those_A": 3.17, "Voronoi_volume_A3": 15.9, "Bader_charge_e": -1.07}, "top_over_its_two_ends_eV": {"r²SCAN": [0.02, 0.91]}, "top_over_the_lowest_form_eV": {"r²SCAN": 1.06}}, {"hop": 2, "between_forms": ["one that isn't listed", "one that isn't listed"], "atoms_that_move_A": [["Si", 2.51]], "Si_at_the_top": {"height_A": 1.16, "neighbours_A": {"P": [2.18], "Si": [2.32], "Ti": [2.45, 2.62]}, "next_atom_beyond_those_A": 2.82, "Voronoi_volume_A3": 15.9, "Bader_charge_e": -0.04}, "top_over_the_lowest_form_eV": {"r²SCAN": 1.18}}, {"hop": 3, "between_forms": ["one that isn't listed", "I"], "atoms_that_move_A": [["Si", 1.29], ["Si", 1.02]], "Si_at_the_top": {"height_A": 1.72, "neighbours_A": {"Ti": [2.49, 2.53, 2.53, 2.57], "Si": [2.53, 2.59, 2.76], "P": [2.99]}, "next_atom_beyond_those_A": 3.18, "Voronoi_volume_A3": 15.2, "Bader_charge_e": -0.72}, "top_over_the_lowest_form_eV": {"r²SCAN": 1.21}}, {"hop": 4, "between_forms": ["H", "one that isn't listed"], "atoms_that_move_A": [["Si", 1.69], ["Si", 1.49]], "Si_at_the_top": {"height_A": 1.5, "neighbours_A": {"P": [2.22], "Ti": [2.44, 2.45, 2.61], "Si": [2.54]}, "next_atom_beyond_those_A": 2.99, "Voronoi_volume_A3": 15.4, "Bader_charge_e": -0.12}, "top_over_the_lowest_form_eV": {"r²SCAN": 1.27}}, {"hop": 5, "between_forms": ["I", "F"], "atoms_that_move_A": [["Si", 1.55]], "Si_at_the_top": {"height_A": 1.54, "neighbours_A": {"Si": [2.3, 2.47], "Ti": [2.43, 2.45, 2.57]}, "next_atom_beyond_those_A": 2.96, "Voronoi_volume_A3": 15.5, "Bader_charge_e": -0.68}, "top_over_its_two_ends_eV": {"r²SCAN": [0.16, 0.55]}, "top_over_the_lowest_form_eV": {"r²SCAN": 1.3}}, {"hop": 6, "between_forms": ["G", "D"], "atoms_that_move_A": [["P", 2.06], ["Si", 1.69], ["Si", 1.12], ["Si", 1.0], ["Si", 0.92]], "P_at_the_top": {"height_A": 0.9, "neighbours_A": {"Si": [2.18, 2.28], "Ti": [2.29, 2.49, 2.56]}, "next_atom_beyond_those_A": 2.92, "Voronoi_volume_A3": 14.6, "Bader_charge_e": -1.7}, "top_over_its_two_ends_eV": {"r²SCAN": [0.74, 1.67]}, "top_over_the_lowest_form_eV": {"r²SCAN": 1.77}}], "lowest_route_along_[1-10]": {"hops_in_a_repeat": 13, "repeat_A": {"[1-10]": 4.76, "normal to [1-10]": 0.0}, "highest_hop": 5, "migration_barrier_eV": {"r²SCAN": 1.3, "PBEsol": 1.39, "RPBE": 1.18}}, "lowest_route_along_the_normal_to_[1-10]": {"highest_hop": 6, "migration_barrier_eV": {"r²SCAN": 1.77, "PBEsol": 2.24, "RPBE": 1.83}}}], "result": {"in the perfect crystal": {"migration_barrier_eV": {"r²SCAN": 0.61, "PBEsol": 0.67, "RPBE": 0.6}}, "along [1-10]": {"migration_barrier_eV": {"r²SCAN": 1.3, "PBEsol": 1.39, "RPBE": 1.18}}, "along the normal to [1-10]": {"migration_barrier_eV": {"r²SCAN": 1.77, "PBEsol": 2.24, "RPBE": 1.83}}, "segregation_energy_eV_negative_if_bound": {"r²SCAN": -1.76, "PBEsol": -1.94, "RPBE": -1.66}, "easiest_top_over_the_lowest_state_in_the_perfect_crystal_eV": {"r²SCAN": -0.46, "PBEsol": -0.55, "RPBE": -0.48}, "easiest_direction_less_the_perfect_crystal_eV": {"r²SCAN": 0.68, "PBEsol": 0.72, "RPBE": 0.58}, "agreement": "The methods agree on the sign. In r²SCAN, PBEsol and RPBE the migration barrier is higher along the boundary. They span 0.14 eV, or 19% of the largest.", "with_the_segregation_energy_counted": {"about": "That difference plus the segregation energy is the change in the activation energy of the flux that this defect carries, while it's dilute and in equilibrium with the perfect crystal. A strongly bound one soon fills its sites, and then gains less. Another defect may carry more.", "easiest_direction_less_the_perfect_crystal_eV": {"r²SCAN": -1.08, "PBEsol": -1.21, "RPBE": -1.08}, "agreement": "The methods agree on the sign. In r²SCAN, PBEsol and RPBE that flux has a lower activation energy along the boundary. They span 0.13 eV, or 11% of the largest."}, "log10_rates": {"about": "The common logarithm of (kT/h) exp(−E/kT), per second, with that migration barrier as E. The prefactor is assumed, and entropies and correlation are left out, so it may be off by a few powers of ten. It's for a defect that is already there.", "at_100_C": {"easiest direction": {"r²SCAN": -4.7, "PBEsol": -5.9, "RPBE": -3.0, "spread": 2.9}, "perfect crystal": {"r²SCAN": 4.7, "PBEsol": 3.8, "RPBE": 4.8, "spread": 1.0}}, "at_400_C": {"easiest direction": {"r²SCAN": 3.4, "PBEsol": 2.7, "RPBE": 4.3, "spread": 1.6}, "perfect crystal": {"r²SCAN": 8.6, "PBEsol": 8.1, "RPBE": 8.7, "spread": 0.6}}}}, "structures": {"of": "P in place of Si, with one Si vacancy, at the boundary, relaxed in r²SCAN", "cell_A": [[9.5151, 0.0, 0.0], [3.6002, 7.5218, 0.0], [0.0, 0.0, 28.5201]], "boundary_at_z_A": 14.26, "symbols": "Ti Ti Ti Ti Ti Ti Ti Ti Si Si Si Si Si Si Si Si Si Si Si Si Ti Ti Ti Ti Ti Ti Ti Ti Ti Ti Ti Ti Ti Ti Ti Ti Ti Ti Ti Ti Ti Ti Ti Ti Ti Ti Ti Ti Ti Ti Ti Ti Ti Ti Ti Ti Ti Ti Ti Ti Si Si Si Si Si Si Si Si Si Si Si Si Si Si Si Si Si Si Si Si Si Si Si Si Si Si Si Si Si Si Si Si Si Si Si Si Si Si Si Si Si Si Si Si Si Si Si Si Si Si Si Si Si Si Si Si Si Si Si Si Si Si Si Si Si Si Si Si Si Si Si Si Si Si Si Si Si Si Si Si Si Si P", "lowest_form_A": [[-0.02, 3.61, 1.32], [1.09, 0.76, 1.96], [3.6, 1.86, 27.32], [2.4, 4.92, 28.02], [4.74, 3.61, 1.32], [5.85, 0.76, 1.96], [8.36, 1.86, 27.32], [7.16, 4.92, 28.02], [0.09, 6.03, 0.62], [2.33, 2.71, 0.8], [2.41, 7.12, 0.99], [1.09, 3.11, 26.73], [-0.12, 5.99, 26.88], [1.19, 0.91, 28.02], [4.85, 6.03, 0.62], [7.09, 2.71, 0.8], [7.17, 7.12, 0.99], [5.85, 3.11, 26.73], [4.64, 5.99, 26.88], [5.94, 0.91, 28.02], [2.36, 7.07, 3.68], [3.5, 4.18, 4.33], [1.13, 2.99, 6.08], [2.29, 0.1, 6.67], [3.5, 6.42, 8.43], [-0.09, 3.52, 9.03], [2.3, 2.32, 10.81], [2.33, 6.9, 11.34], [-0.21, 5.73, 13.12], [1.02, 2.72, 13.76], [3.72, 3.69, 15.49], [2.65, 6.69, 16.21], [1.31, 0.39, 17.88], [0.15, 3.34, 18.49], [2.49, 4.52, 20.28], [1.32, 7.43, 20.88], [0.06, 1.12, 22.63], [3.64, 4.04, 23.25], [1.26, 5.24, 24.97], [1.22, 0.69, 25.58], [7.11, 7.07, 3.67], [8.26, 4.19, 4.32], [5.88, 2.99, 6.07], [7.05, 0.1, 6.66], [8.26, 6.43, 8.41], [4.68, 3.52, 9.04], [7.0, 2.34, 10.75], [7.06, 6.96, 11.4], [4.59, 5.74, 13.14], [6.02, 2.75, 13.72], [8.5, 3.89, 15.76], [7.39, 6.64, 16.3], [6.04, 0.4, 17.9], [4.9, 3.3, 18.55], [7.24, 4.53, 20.33], [6.07, 7.44, 20.89], [4.82, 1.13, 22.65], [8.4, 4.04, 23.24], [6.02, 5.24, 24.98], [5.98, 0.69, 25.58], [2.34, 4.87, 2.14], [3.51, 1.91, 2.78], [0.02, 5.93, 3.02], [1.15, 3.09, 3.53], [1.09, 0.74, 4.51], [1.13, 5.35, 5.15], [3.53, 1.84, 5.29], [3.55, 6.46, 5.87], [3.47, 4.15, 6.88], [-0.12, 1.25, 7.46], [1.16, 5.26, 7.65], [2.32, 2.37, 8.24], [2.25, 0.05, 9.23], [2.25, 4.67, 9.85], [-0.06, 1.16, 9.98], [-0.05, 5.81, 10.57], [-0.13, 3.54, 11.6], [1.11, 0.54, 12.17], [2.37, 4.5, 12.44], [3.47, 1.95, 13.17], [2.13, 6.82, 13.76], [1.37, 4.86, 15.0], [1.19, 0.38, 15.13], [1.42, 2.57, 16.33], [3.61, 1.58, 17.12], [2.57, 4.39, 17.72], [2.59, 6.74, 18.76], [2.54, 2.14, 19.34], [0.09, 5.67, 19.53], [0.08, 1.05, 20.07], [0.13, 3.36, 21.08], [3.71, 6.28, 21.67], [2.42, 2.28, 21.86], [1.25, 5.18, 22.42], [1.31, 7.49, 23.43], [1.28, 2.88, 24.05], [3.6, 6.42, 24.2], [3.58, 1.79, 24.78], [3.63, 4.05, 25.82], [2.41, 7.05, 26.36], [7.09, 4.87, 2.14], [8.27, 1.91, 2.77], [4.77, 5.93, 3.02], [5.9, 3.09, 3.52], [5.85, 0.74, 4.5], [5.89, 5.36, 5.14], [8.29, 1.84, 5.29], [8.3, 6.47, 5.87], [8.23, 4.16, 6.87], [4.64, 1.26, 7.47], [5.9, 5.26, 7.64], [7.09, 2.37, 8.21], [7.0, 0.07, 9.22], [7.02, 4.69, 9.8], [4.69, 1.16, 10.0], [4.71, 5.77, 10.59], [4.62, 3.48, 11.62], [5.83, 0.56, 12.18], [7.04, 4.6, 12.31], [8.36, 1.61, 12.64], [6.82, 7.04, 13.87], [8.29, 1.5, 14.92], [6.2, 4.87, 14.97], [5.05, 0.92, 15.12], [6.18, 2.67, 16.4], [4.92, 5.54, 16.94], [8.39, 1.5, 17.3], [7.2, 4.43, 17.82], [7.3, 6.78, 18.8], [7.25, 2.15, 19.39], [4.86, 5.66, 19.5], [4.82, 1.07, 20.09], [4.88, 3.38, 21.1], [8.47, 6.3, 21.68], [7.18, 2.27, 21.88], [6.0, 5.19, 22.44], [6.06, 7.5, 23.44], [6.04, 2.89, 24.06], [8.36, 6.41, 24.2], [8.34, 1.78, 24.77], [8.39, 4.05, 25.82], [7.17, 7.05, 26.37], [0.21, 5.65, 16.94]], "top_of_the_easiest_route_A": [[-0.02, 3.61, 1.32], [1.09, 0.76, 1.96], [3.6, 1.86, 27.32], [2.4, 4.92, 28.02], [4.74, 3.61, 1.32], [5.85, 0.76, 1.96], [8.36, 1.86, 27.32], [7.16, 4.92, 28.02], [0.09, 6.03, 0.62], [2.33, 2.71, 0.8], [2.41, 7.12, 0.99], [1.09, 3.11, 26.73], [-0.12, 5.99, 26.88], [1.19, 0.91, 28.02], [4.85, 6.03, 0.62], [7.09, 2.71, 0.8], [7.17, 7.12, 0.99], [5.85, 3.11, 26.73], [4.64, 5.99, 26.88], [5.94, 0.91, 28.02], [2.38, 7.05, 3.67], [3.53, 4.15, 4.31], [1.18, 2.94, 6.05], [2.35, 0.04, 6.65], [3.58, 6.35, 8.4], [0.01, 3.43, 8.98], [2.31, 2.26, 10.71], [2.34, 6.75, 11.27], [0.04, 5.61, 12.99], [1.21, 2.64, 13.84], [3.6, 3.94, 15.59], [2.58, 6.83, 16.18], [1.21, 0.5, 17.95], [0.05, 3.38, 18.55], [2.41, 4.6, 20.31], [1.24, 7.49, 20.88], [0.02, 1.17, 22.65], [3.6, 4.08, 23.26], [1.24, 5.26, 24.97], [1.2, 0.7, 25.58], [7.14, 7.04, 3.68], [8.29, 4.15, 4.31], [5.94, 2.94, 6.06], [7.1, 0.05, 6.64], [8.32, 6.34, 8.4], [4.75, 3.44, 9.02], [7.18, 2.19, 10.83], [7.24, 6.72, 11.28], [4.73, 5.95, 13.1], [5.83, 2.71, 13.8], [8.36, 3.93, 15.51], [7.18, 6.84, 16.23], [5.96, 0.49, 17.88], [4.82, 3.4, 18.57], [7.17, 4.59, 20.29], [6.0, 7.5, 20.89], [4.78, 1.17, 22.64], [8.35, 4.08, 23.25], [6.0, 5.26, 24.97], [5.96, 0.7, 25.58], [2.35, 4.86, 2.14], [3.52, 1.89, 2.77], [0.03, 5.92, 3.02], [1.17, 3.07, 3.51], [1.13, 0.71, 4.5], [1.17, 5.31, 5.13], [3.58, 1.8, 5.28], [3.6, 6.42, 5.85], [3.54, 4.1, 6.86], [-0.06, 1.19, 7.4], [1.22, 5.2, 7.62], [2.41, 2.29, 8.18], [2.32, -0.0, 9.23], [2.37, 4.59, 9.78], [0.04, 1.03, 9.89], [0.08, 5.68, 10.48], [-0.04, 3.43, 11.56], [2.86, 1.02, 12.72], [2.58, 4.39, 12.5], [2.27, 6.66, 13.73], [3.66, 1.55, 14.81], [1.25, 4.88, 15.07], [1.27, 2.7, 16.42], [0.03, 5.65, 17.0], [3.56, 1.67, 17.24], [2.42, 4.51, 17.78], [2.46, 6.86, 18.72], [2.43, 2.24, 19.39], [0.02, 5.74, 19.51], [-0.01, 1.13, 20.11], [0.06, 3.43, 21.1], [3.64, 6.34, 21.69], [2.37, 2.33, 21.88], [1.19, 5.22, 22.44], [1.27, 7.54, 23.43], [1.24, 2.91, 24.06], [3.57, 6.45, 24.2], [3.55, 1.81, 24.78], [3.61, 4.07, 25.83], [2.4, 7.06, 26.37], [7.1, 4.86, 2.14], [8.28, 1.89, 2.76], [4.8, 5.92, 3.02], [5.93, 3.07, 3.52], [5.88, 0.71, 4.5], [5.92, 5.31, 5.14], [8.33, 1.8, 5.27], [8.36, 6.42, 5.85], [8.29, 4.1, 6.86], [4.71, 1.19, 7.46], [5.99, 5.19, 7.64], [7.15, 2.3, 8.23], [7.07, -0.0, 9.17], [7.1, 4.55, 9.82], [4.79, 1.08, 10.0], [4.83, 5.71, 10.58], [4.72, 3.43, 11.58], [5.89, 0.5, 12.24], [7.31, 4.32, 12.52], [9.44, 1.1, 12.36], [7.33, 6.49, 13.78], [8.26, 1.58, 14.59], [5.98, 4.89, 15.06], [5.9, 0.4, 15.07], [6.01, 2.7, 16.39], [4.82, 5.62, 17.07], [8.28, 1.68, 17.12], [7.17, 4.5, 17.73], [7.22, 6.84, 18.75], [7.21, 2.22, 19.34], [4.77, 5.74, 19.55], [4.77, 1.12, 20.08], [4.81, 3.43, 21.11], [8.4, 6.34, 21.67], [7.12, 2.33, 21.86], [5.96, 5.23, 22.43], [6.02, 7.53, 23.43], [6.0, 2.91, 24.06], [8.33, 6.45, 24.19], [8.31, 1.81, 24.78], [8.37, 4.07, 25.82], [7.16, 7.06, 26.37], [1.2, 0.47, 15.46]]}, "notes_on_the_results": {"doubts": ["For P in place of Si, with one Si vacancy, at the boundary: its highest hop along the normal to [1-10] moves 5 atoms at once, by 6.8 Å in all, in a cell only 8.3 Å wide, so its barrier may depend on that width."]}, "run_times": ["search for forms and paths on the learned potential PET-MAD, 2 runs (143 atoms): 38 to 4,078 s each on 16 vCPUs (AMD EPYC, Intel Xeon).", "r²SCAN relaxations of forms, paths and saddles in the DFT code, 26 runs (143 atoms): 16 to 250 s each on one H100.", "force constants on the learned potential PET-MAD, from which DFT's optimiser starts, 25 runs (143 atoms): 41 to 472 s each on 8 vCPUs (AMD EPYC, Intel Xeon).", "search for forms and paths on the learned potential PET-MAD, 24 runs (95 to 143 atoms): 2 to 2,226 s each on 8 vCPUs (AMD EPYC, Intel Xeon).", "r²SCAN single point, with a search for lower electronic states, in the DFT code, 15 runs (143 atoms): 29 to 41 s each on one H100.", "PBEsol stresses of the perfect crystal, for its lattice, in the DFT code (6 atoms): 76 s on 16 vCPUs (AMD EPYC).", "PBEsol single point, with a search for lower electronic states, in the DFT code, 6 runs (143 to 144 atoms): 19 to 23 s each on one H100.", "RPBE stresses of the perfect crystal, for its lattice, in the DFT code (6 atoms): 59 s on 16 vCPUs (AMD EPYC).", "RPBE single point, with a search for lower electronic states, in the DFT code, 6 runs (143 to 144 atoms): 17 to 21 s each on one H100.", "r²SCAN single point, with a search for lower electronic states, in the DFT code (144 atoms): 26 s on one H200.", "r²SCAN relaxations of forms, paths and saddles in the DFT code, 12 runs (95 atoms): 205 to 484 s each on 8 vCPUs (AMD EPYC 9755).", "r²SCAN single point, with a search for lower electronic states, in the DFT code, 8 runs (95 to 96 atoms): 278 to 581 s each on 8 vCPUs (AMD EPYC, Intel Xeon).", "PBEsol single point, with a search for lower electronic states, in the DFT code, 4 runs (95 to 96 atoms): 115 to 227 s each on 8 vCPUs (AMD EPYC, AMD EPYC 9755).", "RPBE single point, with a search for lower electronic states, in the DFT code, 4 runs (95 to 96 atoms): 99 to 197 s each on 8 vCPUs (AMD EPYC, AMD EPYC 9755, Intel Xeon 6975P-C)."]}